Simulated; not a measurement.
{"formula": "BaGdSi4N7", "space_group": "P6_3mc", "property": "band gap", "method": {"name": "HSE06, without phonons or spin–orbit coupling", "program": "dft", "known_error": "In our tests on crystals other than halides to which it gave 4 to 6 eV, HSE06 missed 14 measured band gaps by 0.4 eV on average, nearly always too narrow, and 28 edges of absorption by as much, either way."}, "notes": ["The least direct gap is taken within one spin.", "HSE06 with spin–orbit coupling isn't set up here for magnets.", "The remaining notes are on the crystal's structure and ground state.", "r²SCAN can choose the wrong magnetic order, or give one to a crystal that really has none."], "caution": "The crystal's structure or ground state is in some doubt; see the notes after the results.", "structure": {"cell": {"a": 6.088, "c": 9.919}, "sites": [["Ba", "2b", "1/3", "2/3", 0], ["Gd", "2b", "1/3", "2/3", 0.373], ["Si", "2a", 0, 0, 0.452], ["Si", "6c", 0.1743, 0.8257, 0.6828], ["N", "2a", 0, 0, 0.2613], ["N", "6c", 0.1513, 0.8487, 0.5121], ["N", "6c", 0.4864, 0.5136, 0.7339]], "relaxed_in": "r²SCAN", "starting_structure": "a guess, made by putting other elements into another crystal's structure, and relaxing or resizing it with learned potentials"}, "values": {"band_gap_eV": 4.03, "gap_type": "indirect", "valence_top_at": "M", "conduction_bottom_at": "Γ", "least_direct_gap_eV": 4.23, "least_direct_gap_at": "Γ", "band_gap_with_spin_orbit_eV": null}, "ground_state": {"method": "r²SCAN", "program": "dft", "energy_above_hull_meV_per_atom": 10, "band_gap_eV": 3.22, "magnetic_order": "ferromagnetic", "kind_of_order_is_decided_in_this_method": false}, "notes_on_the_results": {"notes": ["Both edges belong to the majority spin.", "The remaining notes are on the crystal's structure and ground state.", "The magnetic order is undecided, since the lowest states are too close to rank with confidence.", "The gap depends on the order: in r²SCAN and on the same k-points, another state, with opposed spins and no net moment, has a gap that is 0.07 eV wider."]}, "run_times": {"this_property": ["HSE06 single point with band energies (26 atoms, 18 k-points, bands at 2 k-points, spin-polarised): 47 s on 16 vCPUs (Intel Xeon)."]}}